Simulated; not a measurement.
{"material": "P4₁2₁2 SiO₂(001) on R-3m NaInS₂(10-14)", "family": "junctions of semiconductors and insulators", "design": {"substrate": "NaInS2", "film": "SiO2 P4_12_12", "fit": 1}, "method": "One abrupt interface between two stoichiometric slabs in vacuum, at 0 K, with the film strained to the substrate. Indices are on the axes of each space group's standard setting. Each crystal was relaxed beforehand in r²SCAN+rVV10 in VASP. The learned potential PET-MAD ranked its faces and endings, and with D3 chose the arrangement, and but for magnetic metals and some other magnets set the film's thinning and inner displacements and each slab's far face, which DFT holds as they are. r²SCAN+rVV10 in our DFT code (PAW, 480 eV, dipole correction) relaxed up to 6 Å on each side of the interface, and the same atoms of each slab alone, for up to three pairs of endings. The values are those of the pair with the highest work of separation less the cost of its two cuts, which is the potential's less what the bare slabs gain in DFT. That pair's bare film is then compared, by its shape, with a table, made once beforehand, of the substrates that this library's calculations relaxed for the same cut of its face. Here the most like of them lies clearly above the lowest in a cell that tiles this one, of those with no more paired anions. So the film is also started from that lowest slab, strained to fit, and relaxed and run in the same way as the search's. It ends 0.41 J/m² lower, so the work of separation, the film's bare levels and the dipole are that film's. The field that carries the film's band edges to the interface in the joined cell is still fitted with the search's own film. Band edges are those of the unstrained bulk crystals in HSE06, plus any spin–orbit shift, lined up by the atoms' potentials in each slab's middle, and followed to the interface along any field there. The spin–orbit shifts of NaInS₂ are from r²SCAN in VASP.", "check_against_measurements": {"summary": "The valence offsets were compared with published measurements on 103 pairs, whatever face was measured, and the conduction offsets on 40, many of them derived from measured gaps. They were 0.91 and 0.93 eV off (root mean square). Half of the valence offsets were within 0.38 eV, but 19 missed by over 1 eV, and the worst by 3.9 eV. Sorted afterwards, those with a face that is said to be made neutral by a partly filled plane, or with a warning of a field, did no better than predicting no change, and those with a gap of over 6 eV were about 1.2 eV off. The work and the dipole are unchecked. About a fifth of the library was added after this comparison: most of its magnets, ordered alloys and semimetals, every crystal of over 24 atoms, and those with Pr, Nd or a noble gas.", "properties": {"valence offset": {"bar": "missed, with a mean error in a change of 0.92 eV, against a bar of 0.35 and 1.76 for predicting no change", "least_change_taken_as_resolved": "0.95 eV"}, "conduction offset": {"bar": "missed, with a mean error in a change of 0.70 eV, against a bar of 0.35 and 1.42 for predicting no change", "least_change_taken_as_resolved": "0.95 eV"}}}, "known_limit": "Our DFT code often warns that a k-mesh, which is shifted off Γ, lacks the crystal's symmetry. For 107 bulk crystals with that warning, the HSE06 gaps were within 0.1 eV of VASP's. Its effect on the slabs is untested.", "warnings": ["Nothing tests how far the two crystals would react in time, or whether this interface could be grown. Other faces, endings or oxygen contents can give very different values."], "caution": "Some of these results are doubtful; see the notes after them.", "substrate": {"formula": "NaInS2", "space_group": "R-3m", "lattice_lengths_A": [3.808, 3.808, 19.697], "face": "(10-14)", "cells_in_the_ending": 1, "outer_planes_before_relaxing": "NaInS₂, NaInS₂ at 2.8 Å", "on_the_relaxed_bare_face": "each element's outermost atom lies at a depth of 0.0 Å for S, 0.2 Å for Na and 0.4 Å for In", "hse06_gap_eV": 2.8, "r2scan_rvv10_gap_without_spin_orbit_coupling_eV": 2.29, "spin_orbit_coupling_included": true, "bare_ionisation_energy_eV": 6.07, "bare_electron_affinity_eV": 3.27}, "film": {"formula": "SiO2", "space_group": "P4_12_12", "lattice_lengths_A": [4.954, 4.954, 6.855], "face": "(001)", "cells_in_the_ending": 1, "outer_planes_before_relaxing": "O, Si at 0.4 Å, O at 0.9 Å, O at 1.7 Å", "on_the_relaxed_bare_face": "each element's outermost atom lies at a depth of 0.0 Å for O and 1.5 Å for Si", "note": "The lattice lengths are the unstrained crystal's, and the bare levels the strained film's.", "hse06_gap_eV": 7.56, "r2scan_rvv10_gap_without_spin_orbit_coupling_eV": 6.27, "spin_orbit_coupling_included": false, "bare_ionisation_energy_eV": 10.71, "bare_electron_affinity_eV": 3.16}, "fit": "5 cells of SiO₂(001) on 4 of NaInS₂(10-14), with [2-10] along [4-40-1], in 120.3 Å² and 277 atoms; the film is strained by +0.9% and −2.8% in the plane and −0.2% along its normal", "values": {"valence_offset_eV": -2.6, "conduction_offset_eV": 2.16, "work_of_separation_J_per_m2": null, "shortest_distance_across_A": 2.1, "interface_dipole_eV": 2.04, "alignment": "straddling (type I), with the lower conduction edge in NaInS₂ and the higher valence edge in NaInS₂"}, "standard_errors": {}, "definitions": {"valence_offset_eV": "The film's valence edge less the substrate's.", "conduction_offset_eV": "The film's conduction edge less the substrate's.", "work_of_separation_J_per_m2": "The energy to part the interface into two relaxed slabs, with the film still strained.", "shortest_distance_across_A": "The shortest distance between an atom of the substrate and one of the film.", "interface_dipole_eV": "How far joining raises the film's levels against the substrate's, from where a common vacuum level puts them."}, "search": ["NaInS₂ ends, before relaxing and in one cell of its face, in NaInS₂, NaInS₂ at 2.8 Å", "SiO₂ ends, before relaxing and in one cell of its face, in O, Si at 0.4 Å, O at 0.9 Å, O at 1.7 Å", "SiO₂ is chiral, and the search may have laid it in either hand"], "other_endings": ["with SiO₂ ending in O, Si at 1.3 Å, O at 1.7 Å, O at 2.5 Å, the search's own cells rank 0.15 J/m² behind in the same DFT, and that pair was taken no further"], "bonding": "shortest distance across 2.10 Å (O–Na, the film's atom first); contacts within 1.17 times their covalent radii and 0.7 Å of both atoms' shortest: O–Na 9.1 per nm² at 2.10–2.65 Å, Si–S 3.3 per nm² at 2.13–2.21 Å, O–In 1.7 per nm² at 2.17–2.28 Å", "structure": {"cell_A": [[7.615, 7.902, 0.0], [-7.615, 7.902, 0.0], [0.0, 0.0, 50.4]], "symbols": "S Na In S S Na In S S Na In S S Na In S S Na In S S Na In S S Na In S S Na In S S Na In S S Na In S S Na In S S Na In S S Na In S S Na In S S Na In S S Na In S S Na In S S Na In S S Na In S S Na In S S Na In S S Na In S S Na In S S Na In S S Na In S S Na In S S Na In S S Na In S O Si O O Si O O Si O O Si O O Si O O Si O O Si O O Si O O Si O O Si O O Si O O Si O O Si O O Si O O Si O O Si O O Si O O Si O O Si O O Si O O Si O O Si O O Si O O Si O O Si O O Si O O Si O O Si O O Si O O Si O O Si O O Si O O Si O O Si O O Si O O Si O O Si O O Si O O Si O O Si O O Si O O Si O O Si O O Si O O Si O O Si O O Si O O Si O O Si O O Si O O Si O O Si O O Si O O Si O O Si O", "substrate_atoms": 112, "positions_from_the_learned_potential_A": [[5.72, 6.94, 6.84], [0.0, 12.67, 7.0], [0.0, 8.6, 7.27], [-1.91, 10.46, 7.14], [0.0, 8.74, 9.81], [5.71, 6.6, 9.75], [-1.9, 10.59, 9.79], [-0.0, 12.39, 9.88], [-1.9, 10.59, 12.45], [0.0, 8.46, 12.55], [0.0, 12.42, 12.55], [5.71, 6.34, 12.64], [0.0, 12.42, 15.19], [-1.9, 10.3, 15.29], [5.71, 6.35, 15.29], [0.0, 8.18, 15.38], [5.71, 6.36, 17.93], [0.0, 12.13, 18.03], [0.0, 8.18, 18.03], [-1.9, 10.01, 18.12], [0.01, 8.24, 20.73], [5.66, 6.08, 20.91], [-1.91, 9.99, 20.61], [-0.13, 11.88, 20.85], [-1.33, 9.82, 24.11], [-4.26, 8.39, 25.62], [-3.7, 11.24, 23.74], [-2.35, 13.27, 23.77], [1.91, 6.94, 6.84], [3.81, 4.76, 7.0], [-3.8, 8.6, 7.27], [1.9, 2.56, 7.14], [-3.81, 8.74, 9.81], [1.9, 6.6, 9.75], [1.9, 2.69, 9.79], [3.81, 4.49, 9.88], [1.9, 2.69, 12.45], [-3.81, 8.46, 12.55], [3.81, 4.51, 12.55], [1.9, 6.34, 12.64], [3.81, 4.52, 15.19], [1.9, 2.4, 15.29], [1.9, 6.35, 15.29], [-3.81, 8.18, 15.38], [1.9, 6.36, 17.93], [3.81, 4.23, 18.03], [-3.81, 8.18, 18.03], [1.9, 2.11, 18.12], [-3.71, 8.15, 20.63], [1.85, 5.96, 20.63], [1.93, 2.03, 20.78], [-3.8, 11.7, 20.97], [-5.56, 9.58, 23.3], [5.52, 7.75, 25.52], [0.04, 3.34, 23.79], [1.81, 4.91, 24.52], [-5.71, 6.94, 6.84], [-3.8, 4.76, 7.0], [3.81, 8.6, 7.27], [1.9, 10.46, 7.14], [3.81, 8.74, 9.81], [-5.71, 6.6, 9.75], [1.9, 10.59, 9.79], [-3.81, 4.49, 9.88], [1.9, 10.59, 12.45], [3.81, 8.46, 12.55], [-3.81, 4.51, 12.55], [-5.71, 6.34, 12.64], [-3.81, 4.52, 15.19], [1.9, 10.3, 15.29], [-5.71, 6.35, 15.29], [3.81, 8.18, 15.38], [-5.71, 6.36, 17.93], [-3.81, 4.23, 18.03], [3.81, 8.18, 18.03], [1.9, 10.01, 18.12], [3.74, 8.22, 20.68], [-5.63, 6.29, 21.37], [1.85, 10.1, 20.79], [-3.76, 3.97, 20.82], [1.77, 10.45, 23.4], [-0.23, 6.67, 25.11], [-0.12, 12.17, 23.43], [0.8, 14.41, 23.95], [-1.9, 6.94, 6.84], [0.0, 4.76, 7.0], [0.0, 0.69, 7.27], [-1.91, 2.56, 7.14], [0.0, 0.84, 9.81], [-1.9, 6.6, 9.75], [-1.9, 2.69, 9.79], [-0.0, 4.49, 9.88], [-1.9, 2.69, 12.45], [-0.0, 0.56, 12.55], [-0.0, 4.51, 12.55], [-1.9, 6.34, 12.64], [-0.0, 4.52, 15.19], [-1.9, 2.4, 15.29], [-1.9, 6.35, 15.29], [-0.0, 0.27, 15.38], [-1.9, 6.36, 17.93], [0.0, 4.23, 18.03], [-0.0, 0.28, 18.03], [-1.9, 2.11, 18.12], [-0.01, 0.27, 20.59], [-1.88, 6.08, 20.89], [-1.85, 2.07, 20.75], [-0.0, 3.95, 21.16], [5.71, 9.8, 23.4], [3.43, 7.3, 23.23], [3.92, 11.52, 23.34], [-3.12, 5.83, 24.21], [-5.12, 5.58, 43.56], [-4.4, 9.29, 42.8], [-1.43, 7.64, 42.65], [-3.84, 8.17, 41.8], [-2.42, 7.52, 41.38], [-2.66, 5.99, 40.94], [-1.79, 8.33, 40.12], [-2.61, 4.97, 39.69], [-5.65, 6.24, 39.28], [-3.33, 5.59, 38.38], [-4.72, 6.28, 37.96], [-4.46, 7.81, 37.51], [2.26, 13.39, 36.71], [-4.52, 8.84, 36.27], [-1.48, 7.56, 35.85], [-3.81, 8.23, 34.96], [-2.42, 7.52, 34.54], [-2.68, 6.0, 34.09], [-1.78, 8.32, 33.29], [-2.61, 4.97, 32.85], [-5.66, 6.25, 32.43], [-3.33, 5.59, 31.54], [-4.72, 6.28, 31.12], [-4.5, 7.79, 30.56], [2.19, 13.4, 29.92], [-4.52, 8.83, 29.32], [-1.54, 7.48, 29.21], [-3.63, 8.3, 28.06], [-2.29, 7.44, 27.79], [-2.39, 5.94, 27.23], [-1.48, 8.23, 26.6], [-2.38, 4.87, 25.99], [-5.24, 6.61, 26.59], [-0.55, 4.0, 43.56], [0.17, 7.71, 42.8], [3.14, 6.06, 42.65], [0.73, 6.59, 41.8], [2.15, 5.94, 41.38], [1.91, 4.41, 40.94], [2.78, 6.75, 40.12], [1.96, 3.39, 39.69], [-1.08, 4.66, 39.28], [1.24, 4.01, 38.38], [-0.15, 4.7, 37.96], [0.11, 6.23, 37.51], [-0.79, 3.9, 36.71], [0.05, 7.26, 36.27], [3.09, 5.98, 35.85], [0.76, 6.65, 34.96], [2.15, 5.94, 34.54], [1.89, 4.42, 34.09], [2.79, 6.74, 33.29], [1.96, 3.39, 32.85], [-1.09, 4.67, 32.43], [1.24, 4.01, 31.54], [-0.15, 4.7, 31.12], [0.13, 6.27, 30.86], [-0.77, 3.93, 29.86], [0.0, 7.24, 29.59], [3.14, 6.11, 29.16], [0.63, 6.48, 28.32], [2.12, 5.99, 27.93], [2.08, 4.43, 27.53], [2.52, 6.92, 26.7], [2.22, 3.54, 26.2], [-0.91, 4.42, 25.55], [0.97, 8.74, 43.56], [1.69, 12.45, 42.8], [4.66, 10.8, 42.65], [2.25, 11.33, 41.8], [3.67, 10.68, 41.38], [3.43, 9.15, 40.94], [-3.32, 3.59, 40.12], [3.48, 8.13, 39.69], [0.44, 9.4, 39.28], [2.77, 8.75, 38.38], [1.38, 9.45, 37.96], [1.64, 10.97, 37.51], [0.74, 8.65, 36.71], [1.57, 12.0, 36.27], [4.61, 10.72, 35.85], [2.29, 11.39, 34.96], [3.67, 10.68, 34.54], [3.41, 9.16, 34.09], [-3.31, 3.58, 33.29], [3.48, 8.13, 32.85], [0.44, 9.41, 32.43], [2.77, 8.75, 31.54], [1.38, 9.45, 31.12], [1.64, 10.96, 30.65], [0.72, 8.65, 29.88], [1.51, 12.03, 29.45], [4.6, 10.85, 29.02], [2.23, 11.55, 28.1], [3.61, 10.82, 27.73], [3.23, 9.29, 27.43], [-3.34, 3.62, 26.42], [2.51, 8.49, 26.21], [0.91, 8.98, 26.12], [5.54, 7.16, 43.56], [-1.36, 2.97, 42.8], [-6.0, 9.22, 42.65], [-0.79, 1.85, 41.8], [0.63, 1.2, 41.38], [-7.23, 7.57, 40.94], [1.25, 2.01, 40.12], [0.43, 14.45, 39.69], [5.01, 7.82, 39.28], [-0.28, 15.07, 38.38], [5.95, 7.86, 37.96], [-1.41, 1.49, 37.51], [5.31, 7.07, 36.71], [-1.48, 2.52, 36.27], [-6.05, 9.14, 35.85], [-0.76, 1.9, 34.96], [0.63, 1.2, 34.54], [-7.25, 7.58, 34.09], [1.26, 2.0, 33.29], [0.43, 14.45, 32.85], [5.01, 7.83, 32.43], [-0.28, 15.07, 31.54], [5.95, 7.86, 31.12], [6.16, 9.4, 30.65], [5.42, 7.04, 29.84], [-1.51, 2.56, 29.43], [-6.0, 9.04, 28.68], [-0.82, 1.94, 28.11], [0.53, 1.32, 27.47], [-7.56, 7.89, 26.67], [1.11, 2.34, 26.34], [0.91, 14.43, 26.11], [3.39, 8.53, 24.93], [-3.6, 10.32, 43.56], [4.74, 6.13, 42.8], [0.1, 12.38, 42.65], [-2.32, 12.91, 41.8], [-0.9, 12.26, 41.38], [-1.14, 10.73, 40.94], [-0.27, 13.07, 40.12], [-1.09, 9.71, 39.69], [-4.13, 10.98, 39.28], [-1.8, 10.33, 38.38], [-3.19, 11.03, 37.96], [-2.93, 12.55, 37.51], [-3.83, 10.23, 36.71], [4.62, 5.68, 36.27], [0.04, 12.3, 35.85], [-2.28, 12.97, 34.96], [-0.9, 12.27, 34.54], [-1.15, 10.74, 34.09], [-0.26, 13.06, 33.29], [-1.09, 9.71, 32.85], [-4.13, 10.99, 32.43], [-1.8, 10.33, 31.54], [-3.19, 11.03, 31.12], [-2.89, 12.53, 30.64], [-3.9, 10.22, 29.89], [4.67, 5.67, 29.42], [-0.05, 12.26, 29.09], [-2.29, 12.93, 28.07], [-0.84, 12.31, 27.68], [-0.91, 10.79, 27.08], [-0.1, 13.22, 26.58], [-0.62, 9.54, 26.11], [-3.99, 10.8, 25.85]], "relaxed_positions_A": [[5.72, 6.94, 6.84], [0.0, 12.67, 7.0], [0.0, 8.6, 7.27], [-1.91, 10.46, 7.14], [0.0, 8.74, 9.81], [5.71, 6.6, 9.75], [-1.9, 10.59, 9.79], [0.0, 12.39, 9.88], [-1.9, 10.59, 12.45], [0.0, 8.46, 12.55], [0.0, 12.42, 12.55], [5.71, 6.34, 12.64], [0.0, 12.42, 15.19], [-1.9, 10.3, 15.29], [5.71, 6.35, 15.29], [0.0, 8.18, 15.38], [5.71, 6.36, 17.93], [0.0, 12.13, 18.03], [0.0, 8.18, 18.03], [-1.9, 10.01, 18.12], [0.01, 8.24, 20.71], [5.66, 6.1, 20.94], [-1.91, 9.99, 20.61], [-0.12, 11.89, 20.85], [-1.35, 9.8, 24.09], [-4.25, 8.35, 25.54], [-3.7, 11.24, 23.74], [-2.35, 13.28, 23.79], [1.91, 6.94, 6.84], [3.81, 4.76, 7.0], [-3.8, 8.6, 7.27], [1.9, 2.56, 7.14], [-3.81, 8.74, 9.81], [1.9, 6.6, 9.75], [1.9, 2.69, 9.79], [3.81, 4.49, 9.88], [1.9, 2.69, 12.45], [-3.81, 8.46, 12.55], [3.81, 4.51, 12.55], [1.9, 6.34, 12.64], [3.81, 4.52, 15.19], [1.9, 2.4, 15.29], [1.9, 6.35, 15.29], [-3.81, 8.18, 15.38], [1.9, 6.36, 17.93], [3.81, 4.23, 18.03], [-3.81, 8.18, 18.03], [1.9, 2.11, 18.12], [-3.73, 8.15, 20.63], [1.85, 5.96, 20.63], [1.92, 2.03, 20.78], [-3.8, 11.7, 20.97], [-5.58, 9.59, 23.31], [5.57, 7.77, 25.45], [0.03, 3.35, 23.79], [1.81, 4.91, 24.52], [-5.71, 6.94, 6.84], [-3.8, 4.76, 7.0], [3.81, 8.6, 7.27], [1.9, 10.46, 7.14], [3.81, 8.74, 9.81], [-5.71, 6.6, 9.75], [1.9, 10.59, 9.79], [-3.81, 4.49, 9.88], [1.9, 10.59, 12.45], [3.81, 8.46, 12.55], [-3.81, 4.51, 12.55], [-5.71, 6.34, 12.64], [-3.81, 4.52, 15.19], [1.9, 10.3, 15.29], [-5.71, 6.35, 15.29], [3.81, 8.18, 15.38], [-5.71, 6.36, 17.93], [-3.81, 4.23, 18.03], [3.81, 8.18, 18.03], [1.9, 10.01, 18.12], [3.74, 8.21, 20.68], [-5.67, 6.25, 21.28], [1.85, 10.09, 20.78], [-3.77, 3.96, 20.82], [1.75, 10.43, 23.4], [0.01, 6.53, 25.79], [-0.14, 12.16, 23.44], [0.83, 14.4, 23.96], [-1.9, 6.94, 6.84], [0.0, 4.76, 7.0], [0.0, 0.69, 7.27], [-1.91, 2.56, 7.14], [0.0, 0.84, 9.81], [-1.9, 6.6, 9.75], [-1.9, 2.69, 9.79], [0.0, 4.49, 9.88], [-1.9, 2.69, 12.45], [0.0, 0.56, 12.55], [0.0, 4.51, 12.55], [-1.9, 6.34, 12.64], [0.0, 4.52, 15.19], [-1.9, 2.4, 15.29], [-1.9, 6.35, 15.29], [0.0, 0.27, 15.38], [-1.9, 6.36, 17.93], [0.0, 4.23, 18.03], [0.0, 0.28, 18.03], [-1.9, 2.11, 18.12], [-0.01, 0.27, 20.59], [-1.88, 6.11, 21.05], [-1.85, 2.08, 20.74], [0.0, 3.95, 21.15], [5.71, 9.8, 23.39], [3.32, 7.28, 23.24], [3.9, 11.5, 23.35], [-3.1, 5.81, 24.19], [-5.12, 5.57, 43.54], [-4.4, 9.28, 42.78], [-1.42, 7.63, 42.64], [-3.84, 8.16, 41.78], [-2.42, 7.51, 41.36], [-2.66, 5.98, 40.92], [-1.79, 8.32, 40.11], [-2.61, 4.96, 39.67], [-5.65, 6.23, 39.26], [-3.32, 5.58, 38.36], [-4.71, 6.28, 37.94], [-4.45, 7.8, 37.5], [2.26, 13.38, 36.7], [-4.52, 8.83, 36.25], [-1.48, 7.55, 35.83], [-3.8, 8.22, 34.94], [-2.41, 7.51, 34.52], [-2.67, 5.99, 34.08], [-1.78, 8.31, 33.27], [-2.61, 4.96, 32.83], [-5.65, 6.24, 32.42], [-3.32, 5.58, 31.52], [-4.71, 6.28, 31.1], [-4.5, 7.79, 30.55], [2.18, 13.39, 29.91], [-4.53, 8.82, 29.31], [-1.55, 7.47, 29.21], [-3.64, 8.29, 28.05], [-2.3, 7.45, 27.79], [-2.37, 5.94, 27.22], [-1.47, 8.24, 26.62], [-2.38, 4.85, 25.98], [-5.23, 6.61, 26.63], [-0.55, 3.99, 43.54], [0.17, 7.7, 42.78], [3.15, 6.05, 42.64], [0.73, 6.58, 41.78], [2.15, 5.93, 41.36], [1.91, 4.4, 40.92], [2.78, 6.74, 40.11], [1.96, 3.38, 39.67], [-1.08, 4.65, 39.26], [1.25, 4.0, 38.36], [-0.14, 4.69, 37.94], [0.12, 6.22, 37.5], [-0.78, 3.9, 36.7], [0.05, 7.25, 36.25], [3.09, 5.97, 35.83], [0.77, 6.64, 34.94], [2.15, 5.93, 34.52], [1.9, 4.41, 34.08], [2.79, 6.73, 33.27], [1.96, 3.38, 32.83], [-1.08, 4.66, 32.42], [1.25, 4.0, 31.52], [-0.14, 4.69, 31.1], [0.14, 6.26, 30.85], [-0.77, 3.93, 29.84], [-0.0, 7.22, 29.58], [3.15, 6.12, 29.17], [0.63, 6.45, 28.31], [2.14, 5.98, 27.94], [2.11, 4.42, 27.53], [2.48, 6.92, 26.69], [2.24, 3.53, 26.19], [-0.91, 4.36, 25.6], [0.97, 8.73, 43.54], [1.69, 12.44, 42.78], [4.67, 10.79, 42.64], [2.26, 11.32, 41.78], [3.68, 10.67, 41.36], [3.44, 9.14, 40.92], [-3.31, 3.58, 40.11], [3.48, 8.12, 39.67], [0.44, 9.39, 39.26], [2.77, 8.74, 38.36], [1.38, 9.44, 37.94], [1.64, 10.96, 37.5], [0.74, 8.64, 36.7], [1.57, 11.99, 36.25], [4.62, 10.71, 35.83], [2.29, 11.38, 34.94], [3.68, 10.68, 34.52], [3.42, 9.15, 34.08], [-3.3, 3.57, 33.27], [3.48, 8.12, 32.83], [0.44, 9.4, 32.42], [2.77, 8.74, 31.52], [1.38, 9.44, 31.1], [1.64, 10.95, 30.64], [0.72, 8.63, 29.86], [1.5, 12.03, 29.44], [4.59, 10.85, 29.02], [2.22, 11.55, 28.09], [3.6, 10.81, 27.73], [3.22, 9.28, 27.44], [-3.35, 3.61, 26.42], [2.52, 8.49, 26.2], [0.91, 8.97, 26.1], [5.54, 7.15, 43.54], [-1.35, 2.96, 42.78], [-5.99, 9.21, 42.64], [-0.79, 1.84, 41.78], [0.63, 1.19, 41.36], [-7.22, 7.56, 40.92], [1.26, 2.0, 40.11], [0.44, 14.44, 39.67], [5.01, 7.81, 39.26], [-0.28, 15.06, 38.36], [5.95, 7.86, 37.94], [-1.41, 1.48, 37.5], [5.31, 7.06, 36.7], [-1.47, 2.51, 36.25], [-6.04, 9.13, 35.83], [-0.76, 1.9, 34.94], [0.63, 1.19, 34.52], [-7.24, 7.57, 34.08], [1.27, 1.99, 33.27], [0.44, 14.44, 32.83], [5.01, 7.82, 32.42], [-0.28, 15.06, 31.52], [5.95, 7.86, 31.1], [6.15, 9.4, 30.64], [5.42, 7.03, 29.82], [-1.52, 2.55, 29.41], [-6.02, 9.04, 28.69], [-0.82, 1.93, 28.1], [0.53, 1.31, 27.47], [-7.56, 7.88, 26.66], [1.12, 2.34, 26.35], [0.93, 14.43, 26.11], [3.42, 8.52, 24.94], [-3.6, 10.31, 43.54], [4.74, 6.12, 42.78], [0.1, 12.37, 42.64], [-2.31, 12.9, 41.78], [-0.89, 12.25, 41.36], [-1.13, 10.72, 40.92], [-0.27, 13.06, 40.11], [-1.09, 9.7, 39.67], [-4.12, 10.97, 39.26], [-1.8, 10.32, 38.36], [-3.19, 11.02, 37.94], [-2.93, 12.54, 37.5], [-3.83, 10.22, 36.7], [4.62, 5.67, 36.25], [0.05, 12.29, 35.83], [-2.28, 12.96, 34.94], [-0.89, 12.26, 34.52], [-1.15, 10.73, 34.08], [-0.26, 13.05, 33.27], [-1.09, 9.7, 32.83], [-4.13, 10.98, 32.42], [-1.8, 10.32, 31.52], [-3.19, 11.02, 31.1], [-2.89, 12.53, 30.64], [-3.91, 10.21, 29.88], [4.68, 5.66, 29.41], [-0.06, 12.25, 29.08], [-2.3, 12.92, 28.05], [-0.84, 12.3, 27.66], [-0.9, 10.79, 27.05], [-0.09, 13.21, 26.58], [-0.63, 9.53, 26.08], [-3.98, 10.78, 25.84]], "largest_force_eV_per_A": 0.058}, "notes_on_the_results": {"warnings": ["Alone, the slab of SiO₂ has states deep in its gap, as a face that isn't fully reconstructed does. Its bare levels, the dipole and the work may therefore be far from a real surface's, and so may the line-up where the crystals hardly bond.", "The joined cell has rearranged, moving an atom of Na in NaInS₂ by 2.8 Å and an atom of O in SiO₂ by 1.9 Å, and another search could end elsewhere.", "The crystals have begun to react or mix, and the values include that. These atoms have lost at least half of their shortest bonds to their own crystal, and are bonded to the other: 2 S of NaInS₂ (from Na to Si) and 1 Na of NaInS₂ (from S to O).", "Alone, the slab of SiO₂ has rearranged, moving an atom of O by 2.7 Å. Its bare levels are that slab's, and the work is measured against it.", "The joined cell is the search's own, and wasn't started again from the lower bare film, so it may not be the lowest. A lower one would have a higher work, and could have another line-up and dipole.", "The comparison with measurements had each search's own bare slabs and joined cell, so it doesn't test a work that is found this way."], "why_null": "Values of work_of_separation_J_per_m2 that aren't known to be sound are left out."}, "run_times": ["structure search with the learned potential PET-MAD and D3 (277 atoms): 1,058 s on 16 vCPUs (AMD EPYC).", "r²SCAN+rVV10 potentials and edges of a bulk crystal in our DFT code, 2 runs (4 to 12 atoms): 4 s each on 16 vCPUs (AMD EPYC).", "HSE06 band edges of a bulk crystal in our DFT code, 2 runs (4 to 12 atoms): 7 to 8 s each on 16 vCPUs (AMD EPYC).", "r²SCAN+rVV10 relaxation of a slab in our DFT code, 5 runs (112 to 277 atoms): 71 to 1,037 s each on 16 vCPUs (Intel Xeon).", "r²SCAN+rVV10 single point of a slab in our DFT code, 5 runs (112 to 277 atoms): 36 to 368 s each on 16 vCPUs (Intel Xeon).", "r²SCAN+rVV10 relaxation of the film that starts from the table's slab in our DFT code (165 atoms): 378 s on 16 vCPUs (Intel Xeon).", "r²SCAN+rVV10 single point of the film that starts from the table's slab in our DFT code (165 atoms): 119 s on 16 vCPUs (Intel Xeon).", "HSE06 band edges of NaInS₂, at listed points and over the zone, in our DFT code (4 atoms): 10 s on 16 vCPUs (AMD EPYC).", "HSE06 band edges of SiO₂, at listed points and over the zone, in our DFT code (12 atoms): 13 s on 16 vCPUs (AMD EPYC)."]}